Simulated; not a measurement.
{"series": "Defects on a site of Se in zinc-blende ZnSe, at the charge 0", "what_changes": "the guest", "about": "These values are gathered from the members' own records, and the series may have further members that aren't given here. A pair of members is compared in the methods that have both. The methods disagree on it if two put it in opposite orders, each by more than any stated margin, and it's otherwise too close to tell if one is within that margin. Signs are counted likewise. A percentage is null where the mean size is within the margin. Agreement between methods doesn't show that they're right.", "quantities": [{"quantity": "the relaxation volume, in Å³", "methods_and_checks": ["Plane-wave PAW DFT, from supercells' stresses, with each method on its own lattice. Against measurements, and as a share of their mean size, HSE06 missed the volumes of 12 dopants in Si, Ge, GaAs and diamond by 20% on average, the pressure shifts of 16 levels in Si, Ge, GaAs and InP by 19%, and the traceless dipoles of 6 defects in Si and diamond by 26%, with every clear sign right. Most of those levels' shifts are largely the band's own. No other host was checked, and so no oxide or nitride."], "members": [{"member": "As on a site of Se", "HSE06": 2.2, "DD-r²SCAN": 1.8, "r²SCAN": 0.3}, {"member": "P on a site of Se", "HSE06": -3.5, "DD-r²SCAN": -3.6, "HSEsol": -4.0}, {"member": "a vacancy of Se", "HSE06": -23.4, "DD-r²SCAN": -24.1, "r²SCAN": -25.0}], "agreement": {"margin": 0.7, "all methods": {"on_each_member's_sign": {"agree": 2, "disagree": 0, "too_close_to_tell": 1}, "on_each_pair's_order": {"agree": 3, "disagree": 0}}, "DD-r²SCAN against HSE06": {"on_each_member's_sign": {"agree": 3, "disagree": 0}, "on_each_pair's_order": {"agree": 3, "disagree": 0}, "mean_difference": -0.4, "mean_absolute_difference_as_percent_of_the_mean_size": 4.1, "mean_absolute_difference_in_changes_between_members_as_percent_of_their_mean_size": 2.3}, "r²SCAN against HSE06": {"on_each_member's_sign": {"agree": 1, "disagree": 0, "too_close_to_tell": 1}, "on_each_pair's_order": {"agree": 1, "disagree": 0}, "mean_difference": -1.75, "mean_absolute_difference_as_percent_of_the_mean_size": 13.7, "mean_absolute_difference_in_changes_between_members_as_percent_of_their_mean_size": 1.2}}}]}